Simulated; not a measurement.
{"reaction": "Rh(C2H4)2(acac) + NH2 → Rh(CH3C(O)CHC(CH2)O)(C2H4)2 + NH3", "what": "Abstraction in the gas: NH2 takes H from C.", "abbreviations": {"acac": "acetylacetonate, C5H7O2"}, "about": "One reaction of two uncharged molecules in the gas. The first is a precursor for atomic layer or chemical vapour deposition, a fragment of one or the product of its earlier exchanges, and the other a co-reactant, etchant, by-product or radical that it may meet. Such reactions run where doses overlap, and are only analogues of those on a surface. The reaction was listed by rule, so the same pair may react faster in another way, and its molecules may never have been made. Each is taken as a monomer, though some, such as BH3 and many of Al's, dimerise. Formulas show which atoms are joined, and no multiple bonds.", "method": {"program": "PySCF 2.15.1, in Gaussian basis sets with density fitting. Elements beyond Kr have scalar-relativistic core potentials, and lighter ones no relativity.", "search": "The learned potential OrbMol-v2 searched each molecule's shapes, conformers and spins. It sought the path from random guesses with the bonds half made, and by drawing the free molecules together, and followed each saddle down on both sides. Isomers of one complex are taken to interconvert freely.", "structures": "The lowest few forms of each molecule and the lowest path's saddles were relaxed in ωB97X-D3(BJ), in def2-TZVP with def2-SVP on C and H. So were that path's intermediates, and the reactants' complex and the deepest one where the potential binds them by over 34 kJ/mol, in one whole spin. That functional also gave the harmonic vibrations (by finite differences), the dipoles, the Mayer bond orders and the Hirshfeld charges, whose free atoms are spherical, spin-restricted Hartree–Fock ones.", "energies": "Single points on those structures in def2-TZVPD, with no counterpoise correction. ωB97M-V is the main method, and each molecule has the spin that is lowest in it. Open shells are unrestricted, and so is a singlet saddle, pair's complex or molecule with a partly filled d shell, where ωB97X-D3(BJ) finds that lower. Those states were tested for stability only in that functional, from which the others start. The d⁰ molecules of Cr, Ru and Os were tested too, unless a doubt says otherwise, but are taken as open shells only where all four functionals prefer that by 8 kJ/mol or more, since exact exchange favours it. Other singlet molecules are restricted and untested. r²SCAN has no exact exchange, and usually puts barriers too low. Spin–orbit coupling is left out, but for the levels of free O, OH and halogen atoms, which are from separate first-order PBE0 runs in our DFT code.", "thermal_terms": "Ideal gases at 1 bar, of rigid rotors with unscaled harmonic vibrations, each in one conformer. The entropy of modes under about 100 cm⁻¹ is damped by Grimme's formula. All the methods share these terms.", "rates": "Transition-state theory from the free reactants over each saddle, with Eckart's tunnelling. That is in series with their meeting, as hard spheres 5 Å across, and with the products' parting, by detailed balance with such a meeting (or for a single product, with its falling apart at kT/h). They're forward rates, in the limit of high pressure, with any complex in a steady state. An error of 10 kJ/mol changes one eightfold at 300 °C. The shared entropies' error can be tenfold too, and isn't in the spread."}, "known_errors": ["Against measurements on small molecules, ωB97M-V missed three of our five marks. Its reaction enthalpies are off by 7 kJ/mol on average (8%) in 27 cases with no transition metal, which passed, and by 20 (24%) in 14 with one, which missed. Its 16 rates of abstraction are off threefold on average, which passed. Its 12 other rates are off twentyfold, and their changes between like cases by 106%, which missed. The worst are its only two of transition metals: Ti(NMe2)4 with NH3 is ten million times too slow, for no known reason, and Fe(CO)4 with H2, which changes spin, 20,000 times too fast. Its 20 activation energies are off by 7 kJ/mol (42%), which missed. In that order CCSD(T), which lacks that Ti case, is off by 6%, 16%, elevenfold, eightfold and 21%. Four more cases have no calculated rate. Nearly all the rates are of silanes and germanes, and none is of Mo, W, Ru, Rh or Ir, nor of an exchange between centres, a silylation, an addition to an oxo or a transfer of O.", "In 47 random cases with a rate, most of them small, a separate search from other random starts gave one over ten times higher in 1 (2%), by 300,000 times, and over ten times lower in 2.", "DFT refines only the potential's lowest saddle for a stage, unless that fails. "], "molecules": {"Rh(C2H4)2(acac)": {"spin": "singlet", "reacting_bonds": ["C–H 1.10 Å, order 0.96"], "charges_e": ["Rh +0.36", "C -0.12"], "dipole_D": 1.29, "symmetry_number": 2}, "NH2": {"spin": "doublet", "dipole_D": 1.95, "symmetry_number": 2}, "Rh(CH3C(O)CHC(CH2)O)(C2H4)2": {"spin": "doublet", "charges_e": ["Rh +0.36"], "dipole_D": 1.66, "symmetry_number": 1}, "NH3": {"spin": "singlet", "reacting_bonds": ["N–H 1.01 Å, order 1.00"], "charges_e": ["N -0.33"], "dipole_D": 1.7, "symmetry_number": 3}}, "reaction_enthalpy_at_298_K_kJ_mol": {"ωB97M-V": -51.3, "PW6B95-D3(BJ)": -56.7, "PBE0-D3(BJ)": -55.3, "r²SCAN-D4": -58.7, "range": "7.4 kJ/mol, 13% of their mean size", "signs": "agree"}, "of_which_zero_point_kJ_mol": 5.2, "reaction_entropy_at_298_K_J_mol_K": 0.1, "ωB97M-V_reaction_free_energy_at_1_bar_kJ_mol": {"100 °C": -51.6, "200 °C": -52.0, "300 °C": -52.5, "400 °C": -53.0}, "paths": [{"whole_spin": "doublet", "tries": 224, "path": "The lowest found. A lower one may exist.", "stages": [{"saddle_between": "the reactants' complex and the products' complex, by descents on the potential, whose saddle is like this one", "imaginary_mode_cm-1": "1778i", "enthalpy_over_the_free_reactants_at_298_K_kJ_mol": {"ωB97M-V": 27.8, "PW6B95-D3(BJ)": 18.3, "PBE0-D3(BJ)": 10.3, "r²SCAN-D4": 2.1, "range": "25.7 kJ/mol, 176% of their mean size", "signs": "agree"}, "of_which_zero_point_kJ_mol": -2.2, "entropy_at_298_K_J_mol_K": -133.3, "parting": ["C–H 1.29 Å, order 0.59"], "forming": ["N–H 1.31 Å, order 0.48"], "charge_on_the_first_reactants_atoms_e": 0.03, "spin_on_them": 0.43, "structure_Å": "Rh 0.00 0.00 0.00; C 0.67 -1.20 -1.59; H 1.75 -1.03 -1.67; H 0.11 -1.03 -2.52; C 0.16 -2.02 -0.58; H -0.82 -2.50 -0.70; H 0.83 -2.49 0.13; C -1.59 0.70 -1.20; H -1.54 0.33 -2.23; H -1.59 1.79 -1.08; C -2.10 -0.12 -0.18; H -2.45 -1.13 -0.40; H -2.50 0.34 0.73; C 0.02 3.39 2.71; H -0.91 3.14 3.24; H 0.76 3.78 3.41; H -0.23 4.16 1.96; C 0.51 2.16 1.98; O -0.33 1.65 1.16; C 1.80 1.67 2.25; H 2.40 2.22 2.98; C 2.41 0.55 1.65; C 3.76 0.14 2.11; H 4.36 -0.35 1.33; H 3.58 -0.81 2.95; H 4.32 0.89 2.69; O 1.88 -0.22 0.78; N 3.12 -1.79 3.69; H 2.68 -2.34 2.94; H 2.33 -1.30 4.12"}], "lowest_complexes_found": [{"what": "the reactants' complex", "enthalpy_over_the_free_reactants_at_298_K_kJ_mol": {"ωB97M-V": -47.0, "PW6B95-D3(BJ)": -46.1, "PBE0-D3(BJ)": -46.3, "r²SCAN-D4": -62.7, "range": "16.6 kJ/mol, 33% of their mean size", "signs": "agree"}, "entropy_at_298_K_J_mol_K": -144.9, "parting": ["C–H 1.10 Å, order 0.95"], "forming": ["N–H 4.54 Å, order 0.00"], "other_bonds_between_the_two": ["Rh–N 2.18 Å, order 0.85"], "charge_on_the_first_reactants_atoms_e": 0.26, "spin_on_them": 0.66}]}], "rates": {"°C": [100, 200, 300, 400], "log10_rate_constant_cm3_per_molecule_and_s": {"ωB97M-V": [-16.4, -15.8, -15.4, -15.0], "PW6B95-D3(BJ)": [-15.2, -14.8, -14.5, -14.3], "PBE0-D3(BJ)": [-14.2, -14.0, -13.8, -13.7], "r²SCAN-D4": [-13.4, -13.3, -13.2, -13.1], "range": [3.0, 2.5, 2.2, 1.9]}, "ωB97M-V_log10_chance_per_collision": [-7.2, -6.6, -6.2, -5.9], "ωB97M-V_limited_at_300_°C_by": "a saddle", "ωB97M-V_tunnelling_factor_at_the_highest_saddle": [8.2, 3.6, 2.4, 1.9]}, "run_times": ["search over shapes, conformers and spins, with the learned potential OrbMol-v2, 2 runs (26 to 27 atoms): 146 to 177 s each on 16 vCPUs (AMD EPYC).", "ωB97X-D3(BJ) relaxations and vibrations, and single points in four functionals, in PySCF, 2 runs (26 to 27 atoms): 2,553 to 2,766 s each on 16 vCPUs (AMD EPYC, Intel Xeon).", "search over shapes, conformers and spins, with the learned potential OrbMol-v2, 2 runs (3 to 4 atoms): 9 to 12 s each on 4 vCPUs (AMD EPYC).", "ωB97X-D3(BJ) relaxations and vibrations, and single points in four functionals, in PySCF, 2 runs (3 to 4 atoms): 12 to 16 s each on 4 vCPUs (AMD EPYC).", "search for a reaction's path, with the learned potential OrbMol-v2, 2 runs (30 atoms): 1,352 to 1,444 s each on 16 vCPUs (AMD EPYC).", "ωB97X-D3(BJ) saddle search and vibrations, and single points in four functionals, in PySCF (30 atoms): 5,946 s on 16 vCPUs (AMD EPYC).", "ωB97X-D3(BJ) relaxation of a complex, its vibrations, and single points in four functionals, in PySCF (30 atoms): 4,437 s on 16 vCPUs (AMD EPYC)."]}